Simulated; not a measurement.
{"series": "Sn at the grain boundaries of Rh (fcc)", "what_changes": "the boundary", "about": "These values are gathered from the members' own records, and the series may have further members that aren't given here. A pair of members is compared in the methods that have both. The methods disagree on it if two put it in opposite orders, each by more than any stated margin, and it's otherwise too close to tell if one is within that margin. Signs are counted likewise. A percentage is null where the mean size is within the margin. Agreement between methods doesn't show that they're right.", "quantities": [{"quantity": "segregation energy, in eV: the guest's lowest form at the boundary less its lowest in the bulk, so negative where it's bound", "methods_and_checks": ["r²SCAN relaxations, from a learned potential's search, with the other methods as single points on those structures, scaled to their own lattices. They're at 0 K, with one guest in a small periodic cell. In our tests on 14 cases in metals, twice the area moved the lowest segregation energy by 0.04 eV on average (6% of the mean size, and at most 0.20 eV), and the change in the work of separation by 0.05 eV on average (5% of the mean size, and at most 0.39 eV). Harder searches on other potentials found a form over 0.05 eV lower, in the bulk or at the boundary, in none of 40 random cases, and on the faces in 1 of 40. This sort missed its lab check, of segregation energies in metals. Differences between guests' enthalpies in one metal were off by 0.43 eV, or 139% of their measured size. The median of three of our higher-energy boundaries stood for a polycrystal. Ours is the lowest site's energy at 0 K, while a measurement is made hot, and averages over many sites."], "members": [{"member": "Σ3 (111)[1-10] symmetric tilt boundary", "r²SCAN": -0.04, "PBEsol": -0.04, "RPBE": -0.03}, {"member": "Σ11 (113)[1-10] symmetric tilt boundary", "r²SCAN": -0.29, "PBEsol": -0.32, "RPBE": -0.27}, {"member": "Σ3 (112)[1-10] symmetric tilt boundary", "r²SCAN": -0.31, "PBEsol": -0.38, "RPBE": -0.31}, {"member": "Σ9 (221)[1-10] symmetric tilt boundary", "r²SCAN": -0.25, "PBEsol": -0.29, "RPBE": -0.25}, {"member": "Σ5 (001) twist boundary", "r²SCAN": -0.54, "PBEsol": -0.61, "RPBE": -0.52}, {"member": "Σ9 (114)[1-10] symmetric tilt boundary", "r²SCAN": -0.64, "PBEsol": -0.7, "RPBE": -0.6}, {"member": "Σ7 (321)[-111] symmetric tilt boundary", "r²SCAN": -0.28, "PBEsol": -0.36, "RPBE": -0.3}, {"member": "Σ5 (210)[001] symmetric tilt boundary", "r²SCAN": -0.6, "PBEsol": -0.69, "RPBE": -0.59}, {"member": "Σ5 (310)[001] symmetric tilt boundary", "r²SCAN": -0.52, "PBEsol": -0.64, "RPBE": -0.53}], "agreement": {"margin": 0.05, "all methods": {"on_each_member's_sign": {"agree": 8, "disagree": 0, "too_close_to_tell": 1}, "on_each_pair's_order": {"agree": 28, "disagree": 0, "too_close_to_tell": 8}}, "PBEsol against r²SCAN": {"on_each_member's_sign": {"agree": 8, "disagree": 0, "too_close_to_tell": 1}, "on_each_pair's_order": {"agree": 28, "disagree": 0, "too_close_to_tell": 8}, "mean_difference": -0.0622, "mean_absolute_difference_as_percent_of_the_mean_size": 16.1, "mean_absolute_difference_in_changes_between_members_as_percent_of_their_mean_size": 17.9}, "RPBE against r²SCAN": {"on_each_member's_sign": {"agree": 8, "disagree": 0, "too_close_to_tell": 1}, "on_each_pair's_order": {"agree": 29, "disagree": 0, "too_close_to_tell": 7}, "mean_difference": 0.00778, "mean_absolute_difference_as_percent_of_the_mean_size": 3.7, "mean_absolute_difference_in_changes_between_members_as_percent_of_their_mean_size": 9.0}}}, {"quantity": "change in the ideal work of separation, in eV for each guest, when the boundary is parted into two free faces, with the guest in its lowest form on or just under either face", "methods_and_checks": ["r²SCAN relaxations, from a learned potential's search, with the other methods as single points on those structures, scaled to their own lattices. They're at 0 K, with one guest in a small periodic cell. In our tests on 14 cases in metals, twice the area moved the lowest segregation energy by 0.04 eV on average (6% of the mean size, and at most 0.20 eV), and the change in the work of separation by 0.05 eV on average (5% of the mean size, and at most 0.39 eV). Harder searches on other potentials found a form over 0.05 eV lower, in the bulk or at the boundary, in none of 40 random cases, and on the faces in 1 of 40. This sort passed its lab check, of the sign of a guest's effect on cohesion in metals. Most of those measurements are loose, and the size of the change is unchecked."], "members": [{"member": "Σ3 (111)[1-10] symmetric tilt boundary", "note": "In r²SCAN, on the faces, the cell without the guest is magnetic, which may be an artefact.", "r²SCAN": -1.3, "PBEsol": -1.41, "RPBE": -1.18}, {"member": "Σ11 (113)[1-10] symmetric tilt boundary", "r²SCAN": -1.33, "PBEsol": -1.43, "RPBE": -1.21}, {"member": "Σ3 (112)[1-10] symmetric tilt boundary", "r²SCAN": -1.38, "PBEsol": -1.47, "RPBE": -1.22}, {"member": "Σ9 (221)[1-10] symmetric tilt boundary", "note": "In r²SCAN, on the faces, the cell without the guest is magnetic, which may be an artefact.", "r²SCAN": -1.46, "PBEsol": -1.6, "RPBE": -1.33}, {"member": "Σ5 (001) twist boundary", "r²SCAN": -0.95, "PBEsol": -0.99, "RPBE": -0.81}, {"member": "Σ9 (114)[1-10] symmetric tilt boundary", "note": "In r²SCAN, on the faces, the cell without the guest is magnetic, which may be an artefact. So its faces are metastable, and the value of a guest that disturbs them is unsure by up to about 0.5 eV.", "r²SCAN": -1.19, "PBEsol": -1.28, "RPBE": -1.05}, {"member": "Σ7 (321)[-111] symmetric tilt boundary", "note": "In r²SCAN, on the faces, the cell without the guest is magnetic, which may be an artefact.", "r²SCAN": -1.56, "PBEsol": -1.69, "RPBE": -1.4}, {"member": "Σ5 (210)[001] symmetric tilt boundary", "note": "In r²SCAN, on the faces, the cell without the guest is magnetic, which may be an artefact.", "r²SCAN": -1.28, "PBEsol": -1.35, "RPBE": -1.13}, {"member": "Σ5 (310)[001] symmetric tilt boundary", "r²SCAN": -1.31, "PBEsol": -1.34, "RPBE": -1.13}], "agreement": {"margin": 0.05, "all methods": {"on_each_member's_sign": {"agree": 9, "disagree": 0}, "on_each_pair's_order": {"agree": 28, "disagree": 0, "too_close_to_tell": 8}}, "PBEsol against r²SCAN": {"on_each_member's_sign": {"agree": 9, "disagree": 0}, "on_each_pair's_order": {"agree": 29, "disagree": 0, "too_close_to_tell": 7}, "mean_difference": -0.0889, "mean_absolute_difference_as_percent_of_the_mean_size": 6.8, "mean_absolute_difference_in_changes_between_members_as_percent_of_their_mean_size": 23.0}, "RPBE against r²SCAN": {"on_each_member's_sign": {"agree": 9, "disagree": 0}, "on_each_pair's_order": {"agree": 28, "disagree": 0, "too_close_to_tell": 8}, "mean_difference": 0.144, "mean_absolute_difference_as_percent_of_the_mean_size": 11.1, "mean_absolute_difference_in_changes_between_members_as_percent_of_their_mean_size": 12.4}}}]}